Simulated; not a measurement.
{"formula": "Ta4Cu2N", "space_group": "Fd-3m", "property": "Bader charges", "method": {"name": "r²SCAN, with Bader's analysis of the density", "program": "our DFT code", "known_error": "In our tests on over 100 crystals, our DFT code's and VASP's mean charges of an element differed by 0.01 e in the median, and by about 0.3 e at most, in perchlorates, where our DFT code's match a calculation with all the electrons."}, "notes": ["Sites are numbered by element in the order of the structure's list, and are given only where an element's atoms differ by 0.05 e or more.", "A Bader charge is not an oxidation state: in a salt it's usually smaller, and in an alloy it also counts how the atoms share the space.", "Our own script averages the atoms' charges, and gives any maximum of the density on a bond between two like atoms of a non-metal or metalloid to those atoms.", "Electrons between the atoms, as in an electride, count as an atom's unless the density has a maximum there.", "The values leave out spin–orbit coupling."], "values": {"mean_charges_e": {"Ta": 0.89, "Cu": -0.84, "N": -1.88}, "charges_of_unlike_sites_e": {"Ta1": 0.74, "Ta2": 0.94}, "mean_basin_volumes_Å3": {"Ta": 15.1, "Cu": 13.8, "N": 10.1}}, "structure": {"origin_choice": 2, "cell": {"a": 11.612}, "sites": [["Ta", "16c", 0, 0, 0], ["Ta", "48f", 0.4376, 0.125, 0.125], ["Cu", "32e", 0.2093, 0.2093, 0.2093], ["N", "16d", 0.5, 0.5, 0.5]], "relaxed_in": "r²SCAN", "starting_structure": "a guess, made by putting other elements into another crystal's structure, and relaxing or resizing it with learned potentials"}, "ground_state": {"method": "r²SCAN", "program": "our DFT code", "energy_above_hull_meV_per_atom": 0, "magnetic_order": "none"}, "run_times": {"this_property": ["Our DFT code, r²SCAN single point with Bader charges (28 atoms, 6×6×6 k-mesh): 4.4 min on 4 vCPUs (Intel Xeon)."]}}